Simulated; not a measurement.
{"property": "how strain changes a point defect's energies", "host": "silicon", "formula": "Si", "defect": "Al on a site of Si paired with an interstitial Cr", "symbol": "Al_Si–Cr_i", "method": "Plane-wave PAW DFT, in a supercell of 256 sites with one k-point away from Γ, Gaussian smearing of 0.01 eV and no symmetry, at 0 K and without vibrations, dispersion or spin–orbit coupling. Each charge starts from its own lowest site, structure and spin, which a search of many sites, rebonded shapes and random moves had found in r²SCAN and HSE06, without strain and with an older build. HSE06 relaxed the atoms to 0.005 eV/Å without strain, and to 0.01 at each strain of the series. DD-r²SCAN and r²SCAN each moved the atoms again, without strain. Each method has its own lattice and elastic constants, and its cutoff's middle is 390 eV in HSE06, 570 eV in DD-r²SCAN and 570 eV in r²SCAN. DD-r²SCAN is a dielectric-dependent global hybrid on r²SCAN, whose 8.5% of exact exchange is the inverse of r²SCAN's optical permittivity. G₀W₀ gives only the slope of the host's gap, on r²SCAN's orbitals and lattice and among 6×6×6 k-points, and warned that its gap or screening isn't converged. Each relaxed cell was searched for lower electronic states, with an open shell's net spin held. A strained one starts from the unstrained structure and magnetic order, so another form may come lower under strain. Dipoles come from the stress less the perfect supercell's, averaged over the defect's own symmetry. Charged formation energies have Kumagai and Oba's correction, with r²SCAN's static permittivity and its slope in the strain. Their dipoles take the band edge's own slope, in place of the program's estimated offset.", "known_error": "Against measurements, and as a share of their mean size, HSE06 missed the volumes of 12 dopants in Si, Ge, GaAs and diamond by 20% on average, the pressure shifts of 16 levels in Si, Ge, GaAs and InP by 19%, and the traceless dipoles of 6 defects in Si and diamond by 26%, with every clear sign right. Most of those levels' shifts are largely the band's own. No other host was checked, and so no oxide or nitride.", "definitions": "Strain and stress are positive in tension. The conventional cell's a lies along x and its b in the plane of x and y, and tensors are listed as xx, yy, zz, yz, xz and xy. The elastic dipole is minus the formation energy's slope in the strain, with the atoms' chemical potentials fixed. The relaxation volume is that energy's slope in the pressure, where 1 Å³ is 6.24 meV/GPa. It's the crystal's change of volume at a fixed number of sites. An atom's listed neighbours are only its nearest, and may leave out bonds that are over about a tenth longer. A charged defect's values depend on where its electrons go, and have the Fermi level tied to the valence band's top unless they name the conduction band. Where a strain splits either edge, dipoles and slopes take its mean, while the series takes the highest valence state and the lowest conduction one. Under biaxial strain the crystal is a film on the named plane with a free face, and under uniaxial stress a bar along the named direction with free sides, both by linear elasticity. Slopes are for the printed orientation under each equivalent plane or direction. The series takes at each sign the one that lowers the energy most, as if the defect could turn. Each charge is oriented and turned by itself, so the difference of two charges' printed slopes needn't be a level's.", "notes": [], "host_crystal": {"space_group": "Fd-3m", "a_b_c_Å": {"HSE06": [5.439, 5.439, 5.439], "DD-r²SCAN": [5.438, 5.438, 5.438], "r²SCAN": [5.444, 5.444, 5.444]}, "volume_per_atom_Å3": {"HSE06": 20.11, "DD-r²SCAN": 20.1, "r²SCAN": 20.17}, "bulk_modulus_GPa": {"HSE06": 98, "DD-r²SCAN": 99, "r²SCAN": 97}, "elastic_constants_in_HSE06_GPa": {"C11": 169, "C12": 63, "C44": 81}, "band_gap_eV": {"HSE06": 1.14, "DD-r²SCAN": 1.13, "r²SCAN": 0.77}, "gap_under_pressure_meV_per_GPa": {"HSE06": -17.8, "DD-r²SCAN": -17.0, "r²SCAN": -17.7, "G₀W₀": -15.4}, "dipole_to_add_per_unit_charge_for_the_conduction_band_in_HSE06_eV": [-1.7, -1.7, -1.7, 0.0, 0.0, 0.0]}, "states": [{"charge": 1, "net_spin_μB": 4, "structure_in_HSE06": {"point_group_within_0.04_Å": "m", "in_words": "One Al has 4 Si at 2.36 to 2.54 Å and 1 Cr at 2.48 Å, and lies 0.24 Å from a site of Si, which in the perfect crystal has 4 neighbours at a mean 2.35 Å. One Cr lies between the sites, with 1 Al at 2.48 Å and 9 Si at 2.53 to 2.83 Å. The largest moments, in μB, are 3.42 on Cr.", "nearest_atoms_Å": ["Al 0.70 0.70 0.75", "Cr -0.70 -0.70 -0.75", "Si 2.08 2.08 2.06", "Si -0.81 -0.81 1.99", "Si -2.21 0.64 -2.27", "Si 0.64 -2.21 -2.27", "Si -0.82 1.95 -0.87", "Si -2.20 -2.20 0.65", "Si 1.95 -0.81 -0.87", "Si -0.78 -3.50 -0.79", "Si -3.50 -0.78 -0.79", "Si -0.77 -0.77 -3.58"]}, "Bader_charges_and_volumes_in_HSE06": "Al +1.86 e and 8.3 Å³; Cr +0.74 e and 12.3 Å³", "elastic_dipole_eV": {"HSE06": [6.5, 6.5, 9.9, 1.1, 1.1, 1.9], "DD-r²SCAN": [6.3, 6.3, 9.6, 1.1, 1.1, 2.0], "r²SCAN": [5.8, 5.8, 8.9, 1.1, 1.1, 2.0]}, "relaxation_volume_Å3": {"HSE06": 12.5, "DD-r²SCAN": 11.9, "r²SCAN": 11.3}, "relaxation_volume_with_the_Fermi_level_at_the_conduction_band_Å3": {"HSE06": 9.7, "DD-r²SCAN": 9.2, "r²SCAN": 8.4}, "slopes_of_the_formation_energy": {"meV_per_%_of_biaxial_strain": {"(0 0 1)": {"HSE06": -56, "DD-r²SCAN": -55, "r²SCAN": -50}, "(0 1 0), (1 0 0)": {"HSE06": -116, "DD-r²SCAN": -113, "r²SCAN": -104}}, "meV_per_%_of_strain_under_uniaxial_stress": {"[1 1 0]": {"HSE06": -46, "DD-r²SCAN": -47, "r²SCAN": -45}, "[1 -1 0]": {"HSE06": -6, "DD-r²SCAN": -4, "r²SCAN": -2}, "[1 0 -1], [0 1 -1]": {"HSE06": -43, "DD-r²SCAN": -41, "r²SCAN": -37}, "[0 1 1], [1 0 1]": {"HSE06": -66, "DD-r²SCAN": -65, "r²SCAN": -61}}}}, {"charge": 0, "net_spin_μB": 5, "structure_in_HSE06": {"point_group_within_0.04_Å": "3m", "in_words": "One Al has 4 Si at 2.36 to 2.48 Å and 1 Cr at 2.51 Å, and lies 0.21 Å from a site of Si, which in the perfect crystal has 4 neighbours at a mean 2.35 Å. One Cr lies between the sites, with 3 Si at 2.50 Å, 1 Al at 2.51 Å and 6 Si at 2.72 to 2.77 Å. The largest moments, in μB, are 3.73 on Cr, 0.11 on Si, 0.11 on Si and 0.11 on Si.", "nearest_atoms_Å": ["Al 0.72 -0.72 -0.72", "Cr -0.72 0.72 0.72", "Si 2.09 -2.09 -2.09", "Si -0.78 0.79 -2.00", "Si 2.00 0.79 0.79", "Si -0.79 -2.00 0.79", "Si 0.68 2.19 2.19", "Si -2.19 2.19 -0.67", "Si -2.19 -0.67 2.19", "Si -3.49 0.76 0.76", "Si -0.76 3.50 0.76", "Si -0.76 0.76 3.49"]}, "Bader_charges_and_volumes_in_HSE06": "Al +1.88 e and 7.9 Å³; Cr +0.64 e and 12.5 Å³", "elastic_dipole_eV": {"HSE06": [7.8, 7.8, 7.8, 0.6, -0.6, -0.6], "DD-r²SCAN": [7.5, 7.5, 7.5, 0.7, -0.7, -0.7], "r²SCAN": [6.9, 6.9, 6.9, 0.7, -0.7, -0.7]}, "relaxation_volume_Å3": {"HSE06": 12.8, "DD-r²SCAN": 12.2, "r²SCAN": 11.4}, "slopes_of_the_formation_energy": {"meV_per_%_of_biaxial_strain": {"(0 0 1), (0 1 0), (1 0 0)": {"HSE06": -98, "DD-r²SCAN": -95, "r²SCAN": -88}}, "meV_per_%_of_strain_under_uniaxial_stress": {"[1 1 0], [1 0 1], [0 1 -1]": {"HSE06": -39, "DD-r²SCAN": -38, "r²SCAN": -34}, "[1 -1 0], [1 0 -1], [0 1 1]": {"HSE06": -53, "DD-r²SCAN": -52, "r²SCAN": -48}}}}], "levels": [{"transition": "(+1/0)", "above_the_valence_band_eV": {"HSE06": 0.29, "DD-r²SCAN": 0.27, "r²SCAN": 0.13}, "growth_of_its_distance_from_the_valence_band_meV_per_GPa": {"HSE06": 2, "DD-r²SCAN": 1, "r²SCAN": 1}, "growth_of_its_distance_from_the_conduction_band_meV_per_GPa": {"HSE06": -20, "DD-r²SCAN": -18, "r²SCAN": -19}}], "agreement_of_the_methods": "Each of the defect's volumes and slopes has 3 methods. Of the 12 that aren't close to zero, they agree on every sign, and their range is a median 10% of the largest size.", "series_in_HSE06": {"hydrostatic_pressure": {"volume_change_%": [-1.5, 0.0, 1.5], "pressure_GPa": [1.52, 0.0, -1.42], "band_gap_eV": [1.109, 1.136, 1.162], "charge_+1": {"change_in_formation_energy_meV": [116, 0, -113], "the_same_at_the_conduction_band_meV": [89, 0, -87], "mean_distance_from_Al_to_its_4_nearest_Si_Å": [2.466, 2.478, 2.49], "mean_distance_from_Cr_to_its_1_nearest_Al_Å": [2.47, 2.476, 2.484]}, "charge_0": {"change_in_formation_energy_meV": [119, 0, -116], "mean_distance_from_Al_to_its_4_nearest_Si_Å": [2.442, 2.453, 2.464], "mean_distance_from_Cr_to_its_9_nearest_Si_Å": [2.651, 2.665, 2.678]}, "(+1/0)_above_the_valence_band_eV": [0.29, 0.287, 0.284]}, "biaxial_strain_on_(0 0 1)_unless_another_is_named": {"strain_%": [-2.0, -1.0, 0.0, 1.0, 2.0], "stress_GPa": [-3.92, -1.9, 0.0, 1.8, 3.49], "volume_change_per_unit_strain": 1.26, "band_gap_eV": [0.89, 1.015, 1.136, 0.965, 0.799], "rise_of_the_valence_top_beyond_its_mean_slope_meV": [97, 46, 0, 86, 169], "what_spin–orbit_coupling_would_add_to_that_rise_meV": [0, 0, 0, -14, -16], "charge_+1": {"plane": ["(0 0 1)", "(0 0 1)", null, "(0 1 0)", "(0 1 0)"], "change_in_formation_energy_meV": [200, 100, 0, -44, -92], "the_same_at_the_conduction_band_meV": [-46, -21, 0, -216, -429], "mean_distance_from_Al_to_its_4_nearest_Si_Å": [2.458, 2.468, 2.478, 2.488, 2.499], "mean_distance_from_Cr_to_its_1_nearest_Al_Å": [2.469, 2.473, 2.476, 2.482, 2.49]}, "charge_0": {"change_in_formation_energy_meV": [193, 98, 0, -99, -200], "mean_distance_from_Al_to_its_4_nearest_Si_Å": [2.435, 2.444, 2.453, 2.463, 2.473], "mean_distance_from_Cr_to_its_9_nearest_Si_Å": [2.643, 2.654, 2.665, 2.676, 2.687]}, "(+1/0)_above_the_valence_band_eV": [0.28, 0.285, 0.287, 0.232, 0.179]}, "uniaxial_stress_along_[1 1 0]_unless_another_is_named": {"strain_%": [-1.0, 0.0, 1.0], "stress_GPa": [-1.76, 0.0, 1.7], "volume_change_per_unit_strain": 0.59, "band_gap_eV": [1.027, 1.136, 1.048], "rise_of_the_valence_top_beyond_its_mean_slope_meV": [74, 0, 40], "what_spin–orbit_coupling_would_add_to_that_rise_meV": [-13, 0, -5], "charge_+1": {"direction": ["[1 -1 0]", null, "[0 1 1]"], "change_in_formation_energy_meV": [78, 0, -29], "the_same_at_the_conduction_band_meV": [-31, 0, -117], "mean_distance_from_Al_to_its_4_nearest_Si_Å": [2.474, 2.478, 2.483], "mean_distance_from_Cr_to_its_1_nearest_Al_Å": [2.476, 2.476, 2.481]}, "charge_0": {"direction": ["[1 1 0]", null, "[1 -1 0]"], "change_in_formation_energy_meV": [38, 0, -53], "mean_distance_from_Al_to_its_4_nearest_Si_Å": [2.449, 2.453, 2.458], "mean_distance_from_Cr_to_its_9_nearest_Si_Å": [2.66, 2.665, 2.67]}, "(+1/0)_above_the_valence_band_eV": [0.247, 0.287, 0.263]}}, "run_times": ["HSE06 relaxation and search for lower states of the perfect supercell, in the DFT code (256 atoms): 30 s on one H200.", "HSE06 relaxation and search for lower states, in the DFT code, 2 runs (257 atoms): 42 to 62 s each on one H100.", "HSE06 relaxations and searches for lower states under strain of the perfect supercell, in the DFT code, 3 runs (256 atoms): 59 to 105 s each on one H100.", "HSE06 relaxations and searches for lower states under strain of the perfect supercell, in the DFT code, 3 runs (256 atoms): 61 to 65 s each on one H200.", "HSE06 relaxations and searches for lower states under strain, in the DFT code, 2 runs (257 atoms): 276 to 419 s each on one H100.", "DD-r²SCAN relaxation and search for lower states of the perfect supercell, in the DFT code (256 atoms): 62 s on one H200.", "DD-r²SCAN relaxation and search for lower states, in the DFT code, 2 runs (257 atoms): 69 to 112 s each on one H100.", "r²SCAN relaxation and search for lower states of the perfect supercell, in the DFT code (256 atoms): 229 s on 16 vCPUs (AMD EPYC).", "r²SCAN relaxation and search for lower states, in the DFT code, 2 runs (257 atoms): 553 to 1,022 s each on 16 vCPUs (AMD EPYC 9755)."]}